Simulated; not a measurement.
{"film": "amorphous Ga₂O₃", "defect": "an oxygen vacancy", "series": "Oxygen vacancies in amorphous Ga₂O₃, from site to site", "method": "Plane-wave PAW DFT in our DFT code, at the one k-point (¼, ¼, ¼) and at the film's own fixed lattice. r²SCAN found the structures, with the middle of a smooth cutoff at 330 eV in the searches and then at 540 eV. HSE06, DD-PBE0 and HISS are single points at those structures, at 510 eV. DD-PBE0 has 1/ε∞ = 0.307 of exact exchange, by the film's calculated ε∞, and HISS is a double range-separated hybrid. An even number of electrons was relaxed without spin, and then tested for a lower magnetic state in r²SCAN, but in the hybrids only at saddles with a narrow gap. \"HSE06, relaxed\" is no single point, but has each structure converged again in HSE06. At each charge DFT relaxed starting structures about the site, and for a full shell that stayed there a learned potential proposed more. The lowest form at the site was taken, which needn't be the lowest in the cell. Where hops were searched, it then settled, step by step, into any lower minimum that it reaches with its electrons kept, either over less than 0.2 eV or, if that minimum is no hop away, by a way no higher than its lowest hop. Values are for the settled form unless they say otherwise. A vacancy lies at that O site of the perfect film which is left over when all O are matched to those by the least movement, so it can move while trapped electrons stay on some of the same metals. An ionised one often settles at another site, and its main level then includes that move. Annealing, which wasn't done, would let an ionised one find lower sites and the glass close up further about it, and so raise its levels. A hop moves an O or H by over 1.5 Å to another site, or changes what an H is bonded to. It keeps any trapped electrons at every minimum and saddle on its way, and in r²SCAN has a barrier back of at least 0.15 eV. Its barrier is r²SCAN's highest saddle over the start, with no zero-point energy or correction for images. Where it has several, those within 0.1 eV of that one were tested too, and some lower ones, as where its prefactor is large. Its rate adds the waiting time over any of them that lengthens the wait by a quarter or more in some method. An untested one may still be the slowest. A rate is along that one way, and counts no time in any minimum but the start. A hop's end may fall further. A single hop may be undone, so these aren't the activation energies of diffusion. Climbing-image nudged elastic bands (NEBs) ran towards the likeliest neighbouring minima. A saddle was sought at each hump, and any that converged was relaxed down both sides, until saddles, or NEBs with no hump, joined the two ends, or a few rounds had run. The lowest hops found are given, with each sort of end in turn. Rates are from harmonic transition-state theory with quantum modes and no thermal expansion, times Skodje and Truhlar's tunnelling factor for a parabolic barrier. A prefactor is one saddle's rate divided by exp(−barrier/kT), so it includes the zero-point energy, which the barrier leaves out. Every method's rate has r²SCAN's prefactor, in which any other mode within 15 cm⁻¹ of zero counts as 15. The modes are the whole cell's, at the lower cutoff. Structures and charges are r²SCAN's. In, Ga and Zn count as bonded to O within 2.65, 2.35 and 2.5 Å, and to H within 2.45, 2.2 and 2.25. A bond to O is broken or made if it passes that by 0.15 Å on both sides. Coordinates are in Å from the O, the vacant site, the H or the middle of two H.", "film's_making": "The film is modelled by 8 cubic, periodic and stoichiometric cells of 180 atoms, with no surface and no hydrogen of their own. A learned potential cooled each from a melt, at 10 K/ps from 1,900 to 700 K, at no pressure. r²SCAN relaxed the cells to zero pressure, though a cube keeps a shear stress of about 1 GPa, and aged them: it put a vacancy (neutral, and +2) or a proton at each O, or a hydride beside each metal atom, relaxed, undid that and relaxed again, and kept any form that was over 0.04 eV lower with no O–O or metal–metal bond. A wider search can still find lower ones. A sputtered or ALD film isn't made so, and its structure may differ.", "known_errors": "At 34 sites r²SCAN's search was repeated with twice the effort and another seed. Of their 50 lowest barriers, 37 stayed within 0.05 eV. The rest moved by a median of 24%, and three several-fold, mostly as the defect began in another form. At the full cutoff and with opposite finite differences, 12 hops' r²SCAN prefactors moved by 0.08 of a decade (root mean square; 20%), but the harmonic approximation itself wasn't tested. Converged again in cells eight times as large, in r²SCAN at the lower cutoff, 61 barriers moved by 0.10 eV (root mean square; 12% of their mean), and most where the defect rearranges the film widely. Nine more had saddles whose filled level lay over r²SCAN's conduction edge or within 0.3 eV of it, and at least four of those ionised. Even with their electrons kept at the defect, the nine fell by 25% on average (17% in HSE06 at those structures), and two by over 75%. At the same structures, 31 r²SCAN barriers differed in VASP by 0.05 eV (root mean square; 6%). Against the RPA at the same structures, 36 barriers of defects with H were on average 12% lower in r²SCAN, and 7 to 8% in HSE06 and DD-PBE0, while HISS's scattered by 12%. For 24 of bare vacancies, the root mean square difference was 5% in HSE06 and DD-PBE0, 10% in r²SCAN and 14% in HISS. ", "lab_check": "We found no measured barrier or rate that is known to be this defect's, so these values are unchecked. Models of films' anneals and transistors' drift that were built on like calculations have missed their tests against measurements.", "cell": {"atoms": "Ga72 O108", "side_Å": 12.82, "film's_density_g/cm³": 5.26}, "site": "cell 4, site 104 (Ga3), an O that was chosen at random, apart from its cell's others, but its defect then led to a lower form of the cell, in which it needn't be a typical one", "charges": [{"charge": "+2", "start": {"vacant_O_site_in_the_perfect_film,_which_isn't_the_chosen_one": {"its_metals_(and_how_many_O_each_has)": "Ga at 1.86 Å (5 O), Ga at 1.88 Å (4 O), Ga at 1.94 Å (5 O)", "Bader_charge_e": -1.32, "electron's_potential_energy_over_the_mean_at_O_eV": -0.08}}, "search": "41 relaxations at neighbouring places, 104 NEBs and 115 saddles", "hops": [{"hop": "the vacancy moves", "saddles_on_the_way": 3, "film's_change": {"furthest_move": "O by 1.81 Å", "move_over_0.5_Å": "5 O and 4 Ga", "bonds_broken": "7 Ga–O", "bonds_made": "6 Ga–O"}, "saddle": {"its_unstable_mode_moves_most": "O", "moving_O's_metals": "Ga at 1.75 Å (4 O), Ga at 1.76 Å (4 O)", "atoms_within_3.5_Å_of_the_moving_O_xyz": "O 0.00 0.00 0.00; Ga -1.58 0.67 -0.36; Ga 0.66 -1.30 0.99; O -0.75 2.42 -0.85; O 2.36 -1.50 0.24; O -2.39 -1.79 -0.23; O 1.10 -0.65 2.74; O 0.54 -2.73 -1.22; Ga -0.02 2.98 0.73; O -2.51 0.39 -1.94; O -2.85 1.26 0.88; O -2.04 -0.89 2.37; O 0.42 2.30 2.30; O -0.06 -2.92 1.51; Ga -1.33 -2.79 -1.25; Ga 1.69 1.10 2.68; O 0.49 -0.22 -3.45", "imaginary_wavenumber_cm⁻¹": 62}, "end": {"metals_about_the_emptied_site": "Ga3"}, "end_over_the_start_eV": {"r²SCAN": 0.75, "HSE06": 0.82, "DD-PBE0": 0.87, "HISS": 0.93}, "barrier_eV": {"r²SCAN": 1.55, "HSE06": 1.66, "DD-PBE0": 1.73, "HISS": 1.81}, "barrier's_range_across_methods": {"eV": 0.26, "percent_of_their_mean": 16}, "repeats": [{"method": "Exact exchange with RPA correlation in our DFT code, on r²SCAN's orbitals, with a screening cutoff of 200 eV and at the same k-point and structures. The program warns of so coarse a mesh, but in one InGaZnO₄ cell a 2×2×2 one moved a level and two barriers by under 0.01 eV (about 1% of a barrier).", "barrier_eV": 1.7}], "zero-point_change_eV": -0.07, "rates": {"100 °C": {"prefactor_THz": 120.0, "log10_of_the_rate_per_second": {"r²SCAN": -6.9, "HSE06": -8.3, "DD-PBE0": -9.3, "HISS": -10.4}, "range_in_decades": 3.6}, "250 °C": {"prefactor_THz": 97.0, "log10_of_the_rate_per_second": {"r²SCAN": -1.0, "HSE06": -2.0, "DD-PBE0": -2.7, "HISS": -3.5}, "range_in_decades": 2.5}, "400 °C": {"prefactor_THz": 90.0, "log10_of_the_rate_per_second": {"r²SCAN": 2.3, "HSE06": 1.6, "DD-PBE0": 1.0, "HISS": 0.4}, "range_in_decades": 2.0}}}, {"hop": "the vacancy moves", "saddles_on_the_way": 3, "at_the_highest": "a rearrangement on the way", "film's_change": {"furthest_move": "O by 2.61 Å", "move_over_0.5_Å": "14 O and 7 Ga", "bonds_broken": "12 Ga–O", "bonds_made": "12 Ga–O"}, "saddle": {"its_unstable_mode_moves_most": "O", "moving_O's_metals": "Ga at 1.81 Å (4 O), Ga at 1.81 Å (5 O)", "atoms_within_3.5_Å_of_the_moving_O_xyz": "O 0.00 0.00 0.00; Ga 1.36 -0.95 -0.72; Ga 0.07 1.72 0.56; Ga -0.16 -1.99 1.77; O 0.77 -2.63 -0.05; O 1.86 1.61 1.24; O -1.83 1.75 1.10; O -1.77 -2.19 0.65; O 1.61 -0.73 -2.50; O 2.96 -0.81 0.18; O 1.33 -1.15 2.63; Ga 2.59 -0.05 1.87; O -0.11 3.18 -0.90; Ga -1.10 -2.99 -0.93; O -0.38 -2.36 -2.52; Ga -1.13 1.82 -2.76", "imaginary_wavenumber_cm⁻¹": 60}, "end": {"metals_about_the_emptied_site": "Ga3"}, "end_over_the_start_eV": {"r²SCAN": 0.11, "HSE06": 0.14, "DD-PBE0": 0.16, "HISS": 0.21}, "barrier_eV": {"r²SCAN": 1.87, "HSE06": 1.99, "DD-PBE0": 2.09, "HISS": 2.26}, "barrier's_range_across_methods": {"eV": 0.39, "percent_of_their_mean": 19}, "zero-point_change_eV": -0.05, "other_saddles_that_slow_it": [{"over_r²SCAN's_highest_eV": {"r²SCAN": -0.01, "HSE06": -0.01, "DD-PBE0": 0.0, "HISS": 0.02}, "imaginary_wavenumber_cm⁻¹": 51, "zero-point_change_eV": -0.06, "prefactor_THz": {"100 °C": 3.3, "250 °C": 2.5, "400 °C": 2.2}}], "rates": {"100 °C": {"prefactor_THz": 4.9, "log10_of_the_rate_per_second": {"r²SCAN": -12.9, "HSE06": -14.5, "DD-PBE0": -15.9, "HISS": -18.5}, "range_in_decades": 5.5}, "250 °C": {"prefactor_THz": 3.8, "log10_of_the_rate_per_second": {"r²SCAN": -5.8, "HSE06": -7.0, "DD-PBE0": -8.0, "HISS": -9.8}, "range_in_decades": 4.0}, "400 °C": {"prefactor_THz": 3.4, "log10_of_the_rate_per_second": {"r²SCAN": -1.8, "HSE06": -2.8, "DD-PBE0": -3.5, "HISS": -4.9}, "range_in_decades": 3.1}}, "notes": ["Its rates count the other saddle given too, while the barrier and the prefactor beside them are those of r²SCAN's highest alone. A height over it is from single points at both saddles, as the search left them, with spin tested only at a narrow gap."]}, {"hop": "the vacancy moves", "saddles_on_the_way": 3, "film's_change": {"furthest_move": "O by 2.66 Å", "move_over_0.5_Å": "12 O and 7 Ga", "bonds_broken": "10 Ga–O", "bonds_made": "11 Ga–O"}, "saddle": {"its_unstable_mode_moves_most": "O", "moving_O's_metals": "Ga at 1.84 Å (4 O), Ga at 2.01 Å (4 O), Ga at 2.30 Å (5 O)", "atoms_within_3.5_Å_of_the_moving_O_xyz": "O 0.00 0.00 0.00; Ga 0.72 -1.42 0.94; Ga -1.03 -0.72 -1.57; Ga -0.15 1.65 1.60; O -0.60 2.46 -0.02; O 2.47 -0.86 0.82; O -2.03 -1.81 -0.37; Ga 0.64 2.31 -1.48; O -0.62 -1.98 2.15; O 0.46 -2.98 0.05; O -2.55 0.42 -1.59; Ga 2.94 -0.12 -0.83; O 2.32 1.45 -1.49; O 1.56 2.10 2.16; O -0.17 1.71 -3.01; Ga -3.41 -0.57 -0.19; Ga -2.48 2.45 -0.23", "imaginary_wavenumber_cm⁻¹": 129}, "end": {"metals_about_the_emptied_site": "Ga3"}, "end_over_the_start_eV": {"r²SCAN": 0.62, "HSE06": 0.74, "DD-PBE0": 0.82, "HISS": 0.94}, "barrier_eV": {"r²SCAN": 2.59, "HSE06": 2.77, "DD-PBE0": 2.91, "HISS": 3.11}, "barrier's_range_across_methods": {"eV": 0.51, "percent_of_their_mean": 18}, "zero-point_change_eV": -0.08, "rates": {"100 °C": {"prefactor_THz": 7.9, "log10_of_the_rate_per_second": {"r²SCAN": -22.1, "HSE06": -24.5, "DD-PBE0": -26.3, "HISS": -29.0}, "range_in_decades": 6.9}, "250 °C": {"prefactor_THz": 5.2, "log10_of_the_rate_per_second": {"r²SCAN": -12.3, "HSE06": -13.9, "DD-PBE0": -15.3, "HISS": -17.2}, "range_in_decades": 4.9}, "400 °C": {"prefactor_THz": 4.3, "log10_of_the_rate_per_second": {"r²SCAN": -6.8, "HSE06": -8.1, "DD-PBE0": -9.1, "HISS": -10.6}, "range_in_decades": 3.8}}}], "notes": ["At the start, relaxing in HSE06 led to another structure, with a move of 0.8 Å, so that has no value."]}, {"charge": "0", "start": {"vacant_O_site_in_the_perfect_film": {"its_metals_(and_how_many_O_each_has)": "Ga at 1.82 Å (4 O), Ga at 1.84 Å (5 O), Ga at 1.85 Å (4 O)", "Bader_charge_e": -1.31, "electron's_potential_energy_over_the_mean_at_O_eV": -0.99}, "trapped_electrons": {"in_a_bond_whose_level_is_mixed_with_r²SCAN's_highest_valence_state,_or_lies_under_it": "Ga with 3 O (and gains 0.63 e), Ga with 3 O (and gains 0.61 e)", "closest_of_those_metals": "Ga–Ga at 2.49 Å, against 3.16 in the perfect film"}}, "search": "14 relaxations at neighbouring places, 29 NEBs and 31 saddles", "hops": [{"hop": "the vacancy moves", "saddles_on_the_way": 1, "film's_change": {"furthest_move": "O by 2.32 Å", "move_over_0.5_Å": "6 O and 1 Ga", "bonds_broken": "6 Ga–O", "bonds_made": "2 Ga–O"}, "saddle": {"its_unstable_mode_moves_most": "O", "moving_O's_metals": "Ga at 1.77 Å (4 O), Ga at 1.88 Å (3 O), Ga at 2.34 Å (4 O)", "atoms_within_3.5_Å_of_the_moving_O_xyz": "O 0.00 0.00 0.00; Ga 1.51 -0.58 -0.72; Ga -0.59 0.34 1.75; Ga 0.53 2.19 0.63; O 1.10 -2.40 -0.55; O -1.27 -1.21 -2.10; O -2.27 -0.43 1.61; O 1.47 0.16 -2.45; Ga -0.69 -2.60 -1.07; Ga -2.42 0.21 -1.71; O 0.32 2.72 -1.22; O 0.26 -0.90 3.05; O -2.63 1.81 -0.76; Ga -0.08 -0.41 -3.35; O 3.32 -0.31 -0.67; O 2.75 -0.24 2.06", "imaginary_wavenumber_cm⁻¹": 200}, "end": {"trapped_electrons": {"of_the_highest_filled_level": "Ga with 3 O has 19% (and gains 0.67 e), Ga with 3 O has 17% (and gains 0.55 e)", "closest_of_those_metals": "Ga–Ga at 2.46 Å, against 3.48 in the perfect film"}, "metals_about_the_emptied_site": "Ga3"}, "end_over_the_start_eV": {"r²SCAN": 0.11, "HSE06": 0.07, "DD-PBE0": 0.04, "HISS": -0.06, "HSE06, relaxed": 0.07}, "barrier_eV": {"r²SCAN": 1.78, "HSE06": 1.82, "DD-PBE0": 1.86, "HISS": 1.93, "HSE06, relaxed": 1.82}, "barrier's_range_across_methods": {"eV": 0.16, "percent_of_their_mean": 8}, "repeats": [{"method": "Exact exchange with RPA correlation in our DFT code, on r²SCAN's orbitals, with a screening cutoff of 200 eV and at the same k-point and structures. The program warns of so coarse a mesh, but in one InGaZnO₄ cell a 2×2×2 one moved a level and two barriers by under 0.01 eV (about 1% of a barrier).", "barrier_eV": 1.92}], "zero-point_change_eV": -0.01, "rates": {"100 °C": {"prefactor_THz": 17.0, "log10_of_the_rate_per_second": {"r²SCAN": -10.8, "HSE06": -11.4, "DD-PBE0": -11.9, "HISS": -12.8, "HSE06, relaxed": -11.4}, "range_in_decades": 2.1}, "250 °C": {"prefactor_THz": 18.0, "log10_of_the_rate_per_second": {"r²SCAN": -3.9, "HSE06": -4.3, "DD-PBE0": -4.7, "HISS": -5.4, "HSE06, relaxed": -4.3}, "range_in_decades": 1.5}, "400 °C": {"prefactor_THz": 18.0, "log10_of_the_rate_per_second": {"r²SCAN": -0.1, "HSE06": -0.4, "DD-PBE0": -0.7, "HISS": -1.2, "HSE06, relaxed": -0.4}, "range_in_decades": 1.2}}}]}], "note_on_the_runs": "A run of rough relaxations has up to four, with the time of all and the steps of the longest.", "run_times": ["rough r²SCAN relaxations of a search, in our DFT code, 37 runs (179 atoms): 76 to 665 s each on 8 vCPUs (AMD EPYC, Intel Xeon).", "rough r²SCAN bands, with their saddles and descents, in our DFT code, 224 runs (179 atoms): 105 to 2,426 s each on 8 vCPUs (AMD EPYC, AMD EPYC 9755, Intel Xeon).", "r²SCAN saddle search and single point, in our DFT code, 4 runs (179 atoms): 285 to 1,018 s each on 8 vCPUs (AMD EPYC, AMD EPYC 9755, Intel Xeon).", "single points in HSE06, DD-PBE0, HISS, with the search for lower states, in our DFT code, 8 runs (179 atoms): 37 to 48 s each on one H100.", "HSE06 saddle search and single point, in our DFT code, 4 runs (179 atoms): 26 to 32 s each on one H100.", "r²SCAN relaxation and single point, in our DFT code, 4 runs (179 atoms): 198 to 938 s each on 8 vCPUs (AMD EPYC 9755, Intel Xeon).", "HSE06 relaxation and single point, in our DFT code, 4 runs (179 atoms): 20 to 33 s each on one H100.", "the whole cell's rough r²SCAN force constants, by finite differences, in our DFT code, 7 runs (179 atoms): 176 to 198 s each on one H100.", "single point with r²SCAN, then the RPA, in our DFT code, 4 runs (179 atoms): 85 to 90 s each on one H100.", "single points in r²SCAN, HSE06, DD-PBE0, HISS, with the search for lower states, in our DFT code, 2 runs (179 atoms): 37 to 38 s each on one H100."]}